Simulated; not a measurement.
{"series": "Selective deposition: each precursor on a layer of BuSH [butanethiol] on amorphous InGaZnO₄ with 6.9 OH per nm²", "what_changes": "the precursor", "about": "These values are gathered from the members' own records, and the series may have further members that aren't given here. A pair of members is compared in the methods that have both. The methods disagree on it if two put it in opposite orders, each by more than any stated margin, and it's otherwise too close to tell if one is within that margin. Signs are counted likewise. A percentage is null where the mean size is within the margin. Agreement between methods doesn't show that they're right.", "quantities": [{"quantity": "the whole precursor's adsorption energy on the full layer, in eV", "methods_and_checks": ["Plane-wave PAW DFT on slabs in the DFT code. Learned potentials proposed the structures, r²SCAN+rVV10 converged them, and any other method is a single point on those. Energies have no zero-point terms. Each member has the fastest of its searched reactions, by transition-state theory at 250 °C and 10 Pa, so the sort can change along the series. A product can fall back until its by-product leaves, or until a further step uses it up, which is assumed to take a second. An H atom that splits off an arriving molecule on a metal is assumed not to return. The layer is one packing in a small periodic cell, on an ideal slab, and a missing molecule repeats in every cell. A real layer has a range of gaps, and boundaries and dirt, and can spread aside to make room. A co-reactant can also change it, as by hydrolysing a silane's remaining ligands. So these numbers don't say whether a real film grows. No barrier in a layer has been checked against a measurement. Forty cases on layers were searched again, from another seed and with twice the effort. In r²SCAN+rVV10, 76 bound states moved by 0.06 eV on average (5% of the binding), and three were lower by 0.2 to 0.9 eV. 126 reactions' tops moved by 0.15 eV (13% of their mean distance from the gas's level): 12 were lower by 0.2 to 1.3 eV, and 14 higher by 0.2 to 1.0. So the fastest rate at 250 °C moved over a hundredfold on 17 of 75 faces. Both searches share their potentials and their rules for sites, and can miss the same path. These are calculated steps on ideal slabs, and no forecast of whether or where a film grows, even where the methods agree. A rule that we built on such steps called 22 of 50 published cases of selective deposition rightly (44%), where always saying “no selectivity” gets 25."], "members": [{"member": "Hf(NMe₂)₄ [tetrakis(dimethylamido)hafnium]", "r²SCAN+rVV10": -0.72, "rev-vdW-DF2": -0.66, "optB88-vdW": -1.03, "HSE06-D3(BJ)": -0.73}, {"member": "HfCl₄ [hafnium tetrachloride]", "r²SCAN+rVV10": -0.52, "rev-vdW-DF2": -0.2, "optB88-vdW": -0.51, "HSE06-D3(BJ)": -0.59}, {"member": "MoO₂Cl₂ [dichlorodioxomolybdenum]", "r²SCAN+rVV10": -0.44, "rev-vdW-DF2": -0.36, "optB88-vdW": -0.55, "HSE06-D3(BJ)": -0.5}, {"member": "Ru(tmm)(CO)₃ [tricarbonyl(trimethylenemethane)ruthenium]", "r²SCAN+rVV10": -0.54, "rev-vdW-DF2": -0.48, "optB88-vdW": -0.74, "HSE06-D3(BJ)": -0.53}]}, {"quantity": "the energy of the fastest reaction's top on the full layer, from the reactants, in eV", "methods_and_checks": ["Plane-wave PAW DFT on slabs in the DFT code. Learned potentials proposed the structures, r²SCAN+rVV10 converged them, and any other method is a single point on those. Energies have no zero-point terms. Each member has the fastest of its searched reactions, by transition-state theory at 250 °C and 10 Pa, so the sort can change along the series. A product can fall back until its by-product leaves, or until a further step uses it up, which is assumed to take a second. An H atom that splits off an arriving molecule on a metal is assumed not to return. The layer is one packing in a small periodic cell, on an ideal slab, and a missing molecule repeats in every cell. A real layer has a range of gaps, and boundaries and dirt, and can spread aside to make room. A co-reactant can also change it, as by hydrolysing a silane's remaining ligands. So these numbers don't say whether a real film grows. No barrier in a layer has been checked against a measurement. Forty cases on layers were searched again, from another seed and with twice the effort. In r²SCAN+rVV10, 76 bound states moved by 0.06 eV on average (5% of the binding), and three were lower by 0.2 to 0.9 eV. 126 reactions' tops moved by 0.15 eV (13% of their mean distance from the gas's level): 12 were lower by 0.2 to 1.3 eV, and 14 higher by 0.2 to 1.0. So the fastest rate at 250 °C moved over a hundredfold on 17 of 75 faces. Both searches share their potentials and their rules for sites, and can miss the same path. These are calculated steps on ideal slabs, and no forecast of whether or where a film grows, even where the methods agree. A rule that we built on such steps called 22 of 50 published cases of selective deposition rightly (44%), where always saying “no selectivity” gets 25."], "members": [{"member": "Hf(NMe₂)₄ [tetrakis(dimethylamido)hafnium]", "note": "[C₄H₉S]* + Hf(NMe₂)₄ → NMe₂* + [C₄H₉S]Hf(NMe₂)₃, where the inhibitor's group is in square brackets. Its top is a constrained structure, and no saddle. Somewhere on its path other bonds changed too, or an inhibitor was pushed up.", "r²SCAN+rVV10": 1.55, "rev-vdW-DF2": 1.85, "optB88-vdW": 1.3, "HSE06-D3(BJ)": 1.86}, {"member": "HfCl₄ [hafnium tetrachloride]", "note": "[C₄H₉S]* + HfCl₄ → Cl* + [C₄H₉S]HfCl₃, where the inhibitor's group is in square brackets. Its top is a constrained structure, and no saddle. Somewhere on its path other bonds changed too, or an inhibitor was pushed up.", "r²SCAN+rVV10": -0.26, "rev-vdW-DF2": 0.02, "optB88-vdW": -0.29, "HSE06-D3(BJ)": -0.29}, {"member": "MoO₂Cl₂ [dichlorodioxomolybdenum]", "note": "[C₄H₉S]* + MoO₂Cl₂ → Cl* + [C₄H₉S]MoO₂Cl, where the inhibitor's group is in square brackets. Its top is a constrained structure, and no saddle. Somewhere on its path other bonds changed too, or an inhibitor was pushed up.", "r²SCAN+rVV10": -0.17, "rev-vdW-DF2": 0.09, "optB88-vdW": -0.14, "HSE06-D3(BJ)": -0.23}, {"member": "Ru(tmm)(CO)₃ [tricarbonyl(trimethylenemethane)ruthenium]", "note": "[C₄H₉S]* + Ru(tmm)(CO)₃ → [C₄H₉S]Ru(tmm)(CO)₂* + CO, where the inhibitor's group is in square brackets. Its top is a constrained structure, and no saddle.", "r²SCAN+rVV10": 2.38, "rev-vdW-DF2": 2.53, "optB88-vdW": 2.11, "HSE06-D3(BJ)": 2.67}]}, {"quantity": "the whole precursor's adsorption energy on the layer with one molecule missing, in eV", "methods_and_checks": ["Plane-wave PAW DFT on slabs in the DFT code. Learned potentials proposed the structures, r²SCAN+rVV10 converged them, and any other method is a single point on those. Energies have no zero-point terms. Each member has the fastest of its searched reactions, by transition-state theory at 250 °C and 10 Pa, so the sort can change along the series. A product can fall back until its by-product leaves, or until a further step uses it up, which is assumed to take a second. An H atom that splits off an arriving molecule on a metal is assumed not to return. The layer is one packing in a small periodic cell, on an ideal slab, and a missing molecule repeats in every cell. A real layer has a range of gaps, and boundaries and dirt, and can spread aside to make room. A co-reactant can also change it, as by hydrolysing a silane's remaining ligands. So these numbers don't say whether a real film grows. No barrier in a layer has been checked against a measurement. Forty cases on layers were searched again, from another seed and with twice the effort. In r²SCAN+rVV10, 76 bound states moved by 0.06 eV on average (5% of the binding), and three were lower by 0.2 to 0.9 eV. 126 reactions' tops moved by 0.15 eV (13% of their mean distance from the gas's level): 12 were lower by 0.2 to 1.3 eV, and 14 higher by 0.2 to 1.0. So the fastest rate at 250 °C moved over a hundredfold on 17 of 75 faces. Both searches share their potentials and their rules for sites, and can miss the same path. These are calculated steps on ideal slabs, and no forecast of whether or where a film grows, even where the methods agree. A rule that we built on such steps called 22 of 50 published cases of selective deposition rightly (44%), where always saying “no selectivity” gets 25."], "members": [{"member": "Hf(NMe₂)₄ [tetrakis(dimethylamido)hafnium]", "r²SCAN+rVV10": -0.66, "rev-vdW-DF2": -0.49, "optB88-vdW": -0.9, "HSE06-D3(BJ)": -0.63}, {"member": "HfCl₄ [hafnium tetrachloride]", "r²SCAN+rVV10": -0.98, "rev-vdW-DF2": -0.65, "optB88-vdW": -0.96, "HSE06-D3(BJ)": -1.05}, {"member": "MoO₂Cl₂ [dichlorodioxomolybdenum]", "r²SCAN+rVV10": -0.7, "rev-vdW-DF2": -0.42, "optB88-vdW": -0.65, "HSE06-D3(BJ)": -0.79}, {"member": "Ru(tmm)(CO)₃ [tricarbonyl(trimethylenemethane)ruthenium]", "r²SCAN+rVV10": -0.49, "rev-vdW-DF2": -0.42, "optB88-vdW": -0.65, "HSE06-D3(BJ)": -0.49}]}, {"quantity": "the energy of the fastest reaction's top on the layer with one molecule missing, from the reactants, in eV", "methods_and_checks": ["Plane-wave PAW DFT on slabs in the DFT code. Learned potentials proposed the structures, r²SCAN+rVV10 converged them, and any other method is a single point on those. Energies have no zero-point terms. Each member has the fastest of its searched reactions, by transition-state theory at 250 °C and 10 Pa, so the sort can change along the series. A product can fall back until its by-product leaves, or until a further step uses it up, which is assumed to take a second. An H atom that splits off an arriving molecule on a metal is assumed not to return. The layer is one packing in a small periodic cell, on an ideal slab, and a missing molecule repeats in every cell. A real layer has a range of gaps, and boundaries and dirt, and can spread aside to make room. A co-reactant can also change it, as by hydrolysing a silane's remaining ligands. So these numbers don't say whether a real film grows. No barrier in a layer has been checked against a measurement. Forty cases on layers were searched again, from another seed and with twice the effort. In r²SCAN+rVV10, 76 bound states moved by 0.06 eV on average (5% of the binding), and three were lower by 0.2 to 0.9 eV. 126 reactions' tops moved by 0.15 eV (13% of their mean distance from the gas's level): 12 were lower by 0.2 to 1.3 eV, and 14 higher by 0.2 to 1.0. So the fastest rate at 250 °C moved over a hundredfold on 17 of 75 faces. Both searches share their potentials and their rules for sites, and can miss the same path. These are calculated steps on ideal slabs, and no forecast of whether or where a film grows, even where the methods agree. A rule that we built on such steps called 22 of 50 published cases of selective deposition rightly (44%), where always saying “no selectivity” gets 25."], "members": [{"member": "Hf(NMe₂)₄ [tetrakis(dimethylamido)hafnium]", "note": "O–H* + Hf(NMe₂)₄ → O–Hf(NMe₂)₃* + HNMe₂. Somewhere on its path other bonds changed too, or an inhibitor was pushed up.", "r²SCAN+rVV10": 0.73, "rev-vdW-DF2": 1.01, "optB88-vdW": 0.56, "HSE06-D3(BJ)": 0.99}, {"member": "HfCl₄ [hafnium tetrachloride]", "note": "O–H* + HfCl₄ → O–HfCl₃* + HCl. Its top is a constrained structure, and no saddle. The path was still rising at its top, so the true one may be higher, unless that rise was only the springs' strain. Somewhere on its path other bonds changed too, or an inhibitor was pushed up.", "rev-vdW-DF2": 0.01, "optB88-vdW": -0.24, "HSE06-D3(BJ)": -0.39}, {"member": "MoO₂Cl₂ [dichlorodioxomolybdenum]", "note": "[C₄H₉S]* + MoO₂Cl₂ → Cl* + [C₄H₉S]MoO₂Cl, where the inhibitor's group is in square brackets.", "r²SCAN+rVV10": -0.51, "rev-vdW-DF2": -0.31, "optB88-vdW": -0.52, "HSE06-D3(BJ)": -0.57}, {"member": "Ru(tmm)(CO)₃ [tricarbonyl(trimethylenemethane)ruthenium]", "note": "[C₄H₉S]* + Ru(tmm)(CO)₃ → [C₄H₉S]Ru(tmm)(CO)₂* + CO, where the inhibitor's group is in square brackets.", "r²SCAN+rVV10": 1.67, "rev-vdW-DF2": 1.92, "optB88-vdW": 1.48, "HSE06-D3(BJ)": 1.84}]}]}